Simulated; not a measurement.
{"formula": "TlAtBr2", "space_group": "R-3m", "property": "orbital make-up of the electronic states", "method": {"name": "r²SCAN+rVV10, with Löwdin's projections of the states", "program": "our DFT code", "known_error": "In our tests on 61 crystals, our DFT code and VASP agreed within 0.05 eV on a centre and 1 point on a share nine times in ten, but another choice of orbitals often changes a share by 10 to 60% of itself, and typically moves a centre by 0.1 eV, or by 0.3 for an early metal's d and 0.7 for a metal's p."}, "notes": ["Our DFT code projects the states on free atoms' orbitals, made orthogonal by Löwdin's method, and our own script averages over energy, so counts and shares are approximate.", "A shell's centre is the mean energy of the middle 80% of its filled states, over all its element's atoms, and its marks are the means around their 10% and 90% points. Its count includes its share of the bonds, so a formally empty shell has one too.", "Energies are from the valence-band top, and states are counted down to −17 eV. A shell may have gaps between its marks, so its centre is a mean and needn't be a level. Weight in a distant band can pull a mark far out, and the centre too.", "The shares of the highest filled and the lowest empty state are means over any states that are degenerate with them. Those within 0.3 eV can differ, since a flatter band nearby can outweigh that state.", "The rest of the states lies in shells that aren't named, such as most elements' outer s, or in no orbital, as between the atoms.", "These states are calculated without spin–orbit coupling, which would split At 6p, Br 4p and Tl 6p.", "The remaining notes are on the crystal's structure and ground state.", "Nearly all the compounds of At from which the hull is built are copies of like elements' compounds, so a missing competing phase is likelier than usual.", "Spin–orbit coupling, left out unless a result names it, is strong in At. In our r²SCAN tests it raised four astatides' formation energies by 0.2 eV per At atom, lowered KAtF₄'s by as much, and narrowed the astatides' gaps by up to 0.9 eV.", "Without spin–orbit coupling, the gap in r²SCAN+rVV10 of a halide of Tl or Pb is typically about 10% too narrow.", "With spin–orbit coupling a gap in r²SCAN+rVV10 is usually too narrow, so it needn't be nearer the real one than the gap without."], "caution": "The crystal's structure or ground state is in some doubt; see the notes after the results.", "structure": {"cell": {"a": 4.795, "c": 27.172}, "sites": [["Tl", "3a", 0, 0, 0], ["At", "3b", 0, 0, 0.5], ["Br", "6c", 0, 0, 0.3974]], "relaxed_in": "r²SCAN+rVV10", "starting_structure": "a guess, made by putting other elements into another crystal's structure, with its cell estimated from like compounds, by learned potentials and a fit to DFT's volumes"}, "values": {"filled_shells": {"Tl 6s": {"electrons_per_atom": 2.0, "centre_eV": -4.06, "lower_mark_eV": -5.3, "upper_mark_eV": -0.9}, "Tl 6p": {"electrons_per_atom": 0.8, "centre_eV": null, "lower_mark_eV": null, "upper_mark_eV": -1.7}, "At 6p": {"electrons_per_atom": 4.8, "centre_eV": -1.27, "lower_mark_eV": -4.3, "upper_mark_eV": -0.2}, "Br 4p": {"electrons_per_atom": 5.3, "centre_eV": -2.5, "lower_mark_eV": -4.6, "upper_mark_eV": -1.0}}, "shares_within_0.3_eV_of_the_valence_band_top_percent": {"At 6p": 76, "Br 4p": 20, "Tl 6s": 2, "Tl 6p": 1, "the rest": 1}, "shares_within_0.3_eV_of_the_conduction_band_bottom_percent": {"At 6p": 47, "Br 4p": 23, "Tl 6p": 20, "Tl 6s": 1, "the rest": 9}, "shares_of_the_highest_filled_state_percent": {"At 6p": 85, "Br 4p": 15, "the rest": 1}, "shares_of_the_lowest_empty_state_percent": {"At 6p": 46, "Tl 6p": 26, "Br 4p": 18, "the rest": 10}}, "ground_state": {"method": "r²SCAN+rVV10", "program": "our DFT code", "energy_above_hull_meV_per_atom": 86, "magnetic_order": "none"}, "notes_on_the_results": {"notes": ["Part of Tl 6p lies far down, among the s bands, which pull its lower mark down to −15.1 eV, and can pull its centre too, which comes out at −4.76 eV, so neither is given as a value.", "The remaining notes are on the crystal's structure and ground state.", "The crystal's relaxation moved far from the starting structure."]}, "run_times": {"this_property": ["Our DFT code, r²SCAN+rVV10 single point with density of states (4 atoms, 6×6×6 k-mesh, 14×14×14 k-mesh for the density of states): 8 s on 16 vCPUs (AMD EPYC)."]}}